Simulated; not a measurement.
{"formula": "Rb2Li4Gd4S9", "space_group": "C2/m", "property": "effective masses", "method": {"name": "r²SCAN without spin–orbit coupling or phonons, as the bare bands' conductivity masses, averaged over each edge's carriers at 300 K", "program": "The DFT code and BoltzTraP2 26.3.1", "known_error": "We have no test on magnets, whose masses depend strongly on the functional."}, "notes": ["A carrier's mass is the harmonic mean over directions.", "The distance to the next band is the least at one k-point, among the states within 0.1 eV of the edge.", "Spin–orbit coupling on its heavy atoms can change the masses markedly.", "The moments are held in their order, which a real crystal may have lost at 300 K. Another order, even of nearly the same energy, can halve or double a heavy mass.", "Values are capped at 50 mₑ. A heavier mass is only rough, and the interpolation's noise can make it far too light.", "Coordinates of k are in the reciprocal axes of the conventional cell.", "The remaining notes are on the crystal's structure and ground state.", "The gap in r²SCAN is typically 20 to 30% too narrow, by our tests.", "r²SCAN can choose the wrong magnetic order, or give one to a crystal that really has none."], "caution": "Some of these results are doubtful; see the notes after them.", "structure": {"cell": {"a": 14.217, "b": 4.065, "c": 16.334, "beta": 109.57}, "sites": [["Rb", "4i", 0.0238, 0, 0.7743], ["Li", "4i", 0.2563, 0, 0.2303], ["Li", "4i", 0.4378, 0, 0.5462], ["Gd", "4i", 0.2338, 0, 0.6054], ["Gd", "4i", 0.3467, 0, 0.9484], ["S", "2a", 0, 0, 0], ["S", "4i", 0.1447, 0, 0.4256], ["S", "4i", 0.2935, 0, 0.0976], ["S", "4i", 0.3375, 0, 0.7792], ["S", "4i", 0.3871, 0, 0.3777]], "relaxed_in": "r²SCAN", "starting_structure": "a guess, made by putting other elements into another crystal's structure, and relaxing or resizing it with learned potentials"}, "values": {"electron_mass_mₑ": 0.95, "electron_masses_by_direction_mₑ": {"along b": 0.41, "along a": 1.4, "normal to the ab plane": "over 50"}, "electron_density_of_states_mass_mₑ": 1.6, "effective_density_of_conduction_states_at_300_K_per_cm3": 4.9e+19, "conduction_bottom_at": "zone-boundary point k = (1, 0, −0.5)", "distance_to_the_next_conduction_band_of_its_spin_eV": 0.5, "hole_mass_mₑ": 1.6, "hole_masses_by_direction_mₑ": {"at 13° from a": 1.0, "along b": 1.9, "at 13° from the normal to the ab plane": 2.7}, "hole_density_of_states_mass_mₑ": 2.8, "effective_density_of_valence_states_at_300_K_per_cm3": 1.2e+20, "valence_top_at": "zone-boundary point k = (0, 0, 0.5)", "distance_to_the_next_valence_band_of_its_spin_eV": 0.01}, "ground_state": {"method": "r²SCAN", "program": "dft", "energy_above_hull_meV_per_atom": 5, "magnetic_order": "antiferromagnetic"}, "notes_on_the_results": {"notes": ["Electrons, whose edge lies at the zone-boundary point k = (1, 0, −0.5): 0.41 mₑ along b, 1.37 along a and 7500 normal to the ab plane, with a harmonic mean of 0.95. Their density-of-states mass, with all bands and valleys, is 1.56 mₑ. At the edge's own wavevector, the next band of its spin lies 0.57 eV higher. Among the states within 0.1 eV of the edge, that vertical distance falls to about 0.50 eV.", "HSE06 puts the valence top at Γ, so the holes' masses may differ from these."]}, "run_times": {"this_property": ["r²SCAN single point with band energies, 7 runs (19 atoms, 108 k-points, spin-polarised): from 31 s (bands at 39 k-points) to 2.5 min (bands at 254 k-points) on 16 vCPUs, summing to 9.6 min.", "BoltzTraP2, band interpolation and Boltzmann transport (19 atoms, 16 bands, 482 irreducible k-points): 20 s on 4 vCPUs (Intel Xeon).", "Together these used 2.6 vCPU-hours."]}}